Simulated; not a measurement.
{"material": "Fm-3m Al(110) on Cmcm TlI(001)", "family": "metals on semiconductors and insulators", "design": {"substrate": "TlI", "film": "Al", "fit": 1}, "method": "One abrupt interface between two stoichiometric slabs in vacuum, at 0 K, with the film strained to the substrate. Indices are on the axes of each space group's standard setting. Each crystal was relaxed beforehand in r²SCAN+rVV10 in VASP. The learned potential PET-MAD ranked its faces and endings, and with D3 chose the arrangement, and but for magnetic metals and some other magnets set the film's thinning and inner displacements and each slab's far face, which DFT holds as they are. r²SCAN+rVV10 in our DFT code (PAW, 480 eV, dipole correction) relaxed up to 6 Å on each side of the interface, and the same atoms of each slab alone, for up to three pairs of endings. The values are those of the pair with the highest work of separation less the cost of its two cuts, which is the potential's less what the bare slabs gain in DFT. Band edges are those of the unstrained bulk crystals in HSE06, plus any spin–orbit shift, lined up by the atoms' potentials in each slab's middle, and followed to the interface along any field there. The spin–orbit shifts of TlI are HSE06's own, on that build. They're how far the whole zone's edges move, against the mean potential, when the coupling is turned on.", "check_against_measurements": {"summary": "The barriers were compared with published measurements on 249 pairs, whatever face was measured and with a pair's two barriers related by its measured gap, and were 0.45 eV off for electrons and 0.53 for holes (root mean square), with the largest misses on wide gaps. Their differences between two substrates under one metal beat predicting none, though for electrons only narrowly without the gaps of over 5 eV, but those between two metals on one substrate didn't: they were 0.44 eV off against 0.38, though 70% of those measured at 0.2 eV or more had the right sign. The works were compared with those of 62 pairs, mostly from liquid drops on ceramics or glass and then raised by 28% (the median by which the solid metals' calculated surface energies exceed their liquids' measured surface tensions), and were 0.76 J/m² too high on average, most of all on nitrides, SiC and diamond, and their differences were worse than predicting none (1.04 against 0.54 J/m²). The dipole is unchecked. Where two metals' barriers were calculated to differ by 0.65 eV or more, the measured difference was typically a third of that, so a ranking of metals is the calculation's, and may not hold in real contacts. The 25 electron barriers that were calculated at 0.6 eV or less, with 1.5 eV or more for holes, were 0.5 eV too low on average. About a fifth of the library was added after this comparison: most of its magnets, ordered alloys and semimetals, every crystal of over 24 atoms, and those with Pr, Nd or a noble gas. Eleven electron barriers with those metals, seven of them Cr's, were then 0.77 eV off, or 0.43 without Cr on BN, which was 2.2 eV too low. Three more were stopped unfinished.", "properties": {"electron barrier": {"bar": "missed, with an error in a change of substrate of 0.63 eV, against a bar of 0.40 and 1.31 for predicting no change", "least_change_taken_as_resolved": "0.65 eV"}, "hole barrier": {"bar": "missed, with an error in a change of substrate of 0.80 eV, against a bar of 0.40 and 1.71 for predicting no change", "least_change_taken_as_resolved": "0.8 eV"}}, "failed": {"a barrier's change between two metals on one substrate": "an error of 0.44 eV, against a bar of 0.40 and 0.38 for predicting no change", "work of separation": "an error in a change of 1.04 J/m², against a bar of 0.45 and 0.54 for predicting no change"}}, "known_limit": "Against measurements of liquid metals on crystals with a gap, this method's works of separation did worse than predicting no change. They are those of ideal, clean faces, and can be many times the measured ones, above all on diamond, SiC and nitrides. Our DFT code often warns that a k-mesh, which is shifted off Γ, lacks the crystal's symmetry. For 107 bulk crystals with that warning, the HSE06 gaps were within 0.1 eV of VASP's. Its effect on the slabs is untested.", "warnings": ["Nothing tests how far the two crystals would react in time, or whether this interface could be grown. Other faces, endings or oxygen contents can give very different values."], "caution": "Some of these results are doubtful; see the notes after them.", "substrate": {"formula": "TlI", "space_group": "Cmcm", "lattice_lengths_A": [4.593, 12.852, 5.215], "face": "(001)", "cells_in_the_ending": 1, "outer_planes_before_relaxing": "TlI, TlI at 2.6 Å", "on_the_relaxed_bare_face": "each element's outermost atom lies at a depth of 0.0 Å for I and 0.1 Å for Tl", "hse06_gap_eV": 2.14, "r2scan_rvv10_gap_without_spin_orbit_coupling_eV": 2.4, "spin_orbit_coupling_included": true, "bare_ionisation_energy_eV": 5.64, "bare_electron_affinity_eV": 3.5}, "film": {"formula": "Al", "space_group": "Fm-3m", "lattice_lengths_A": [3.978, 3.978, 3.978], "face": "(110)", "cells_in_the_ending": 1, "outer_planes_before_relaxing": "Al, Al at 1.4 Å, Al at 2.8 Å", "note": "The lattice lengths are the unstrained crystal's, and the bare levels the strained film's.", "bare_work_function_eV": 4.16}, "fit": "8 cells of Al(110) on 3 of TlI(001), with [1-1-1] along [1-10], in 88.5 Å² and 114 atoms; the film is strained by +0.0% and −1.1% in the plane and +0.8% along its normal", "values": {"electron_barrier_eV": 0.49, "hole_barrier_eV": 1.65, "work_of_separation_J_per_m2": 0.45, "shortest_distance_across_A": 2.83, "interface_dipole_eV": 0.17}, "standard_errors": {}, "definitions": {"electron_barrier_eV": "The substrate's conduction edge less the Fermi level.", "hole_barrier_eV": "The Fermi level less the substrate's valence edge.", "work_of_separation_J_per_m2": "The energy to part the interface into two relaxed slabs, with the film still strained.", "shortest_distance_across_A": "The shortest distance between an atom of the substrate and one of the film.", "interface_dipole_eV": "How far joining raises the film's levels against the substrate's, from where a common vacuum level puts them."}, "search": ["the learned potential PET-MAD, with D3's dispersion, relaxed 32 placings, and has a work of separation of 0.56 J/m² for this one", "TlI ends, before relaxing and in one cell of its face, in TlI, TlI at 2.6 Å"], "other_endings": [], "bonding": "shortest distance across 2.83 Å (Al–I, the film's atom first); contacts within 1.17 times their covalent radii and 0.7 Å of both atoms' shortest: Al–I 2.3 per nm² at 2.83–2.94 Å, Al–Tl 1.1 per nm² at 3.11 Å", "structure": {"cell_A": [[-2.296, 6.426, 0.0], [-11.482, -6.426, 0.0], [0.0, 0.0, 43.2]], "symbols": "Tl I Tl I Tl I Tl I Tl I Tl I Tl I Tl I Tl I Tl I Tl I Tl I Tl I Tl I Tl I Tl I Tl I Tl I Tl I Tl I Tl I Al Al Al Al Al Al Al Al Al Al Al Al Al Al Al Al Al Al Al Al Al Al Al Al Al Al Al Al Al Al Al Al Al Al Al Al Al Al Al Al Al Al Al Al Al Al Al Al Al Al Al Al Al Al Al Al Al Al Al Al Al Al Al Al Al Al Al Al Al Al Al Al", "substrate_atoms": 42, "positions_from_the_learned_potential_A": [[-4.6, -1.48, 6.85], [-6.89, 1.53, 6.78], [-4.59, 1.31, 9.37], [-4.6, 4.62, 9.4], [-4.59, -1.35, 12.07], [-6.89, 1.75, 12.07], [-4.59, 1.35, 14.68], [-4.59, 4.67, 14.68], [-4.59, -1.35, 17.29], [-6.89, 1.75, 17.29], [-4.47, 1.32, 19.79], [-4.67, 4.73, 20.12], [-4.9, -1.7, 22.92], [-6.53, 1.34, 22.48], [-2.3, 4.95, 6.85], [-2.3, 1.53, 6.78], [-11.48, -5.12, 9.37], [-11.48, -1.81, 9.4], [-2.3, 5.07, 12.07], [-2.3, 1.75, 12.07], [-11.48, -5.07, 14.68], [-11.48, -1.75, 14.68], [-2.3, 5.07, 17.29], [-2.3, 1.75, 17.29], [-11.51, -5.03, 19.82], [-11.57, -1.66, 19.91], [-2.42, 5.49, 22.58], [-2.2, 1.97, 22.54], [-9.19, -1.48, 6.85], [-9.19, -4.9, 6.78], [-9.19, 1.31, 9.37], [-6.89, -1.81, 9.4], [-9.19, -1.35, 12.07], [-9.19, -4.67, 12.07], [-9.19, 1.35, 14.68], [-6.89, -1.75, 14.68], [-9.19, -1.35, 17.29], [-9.19, -4.67, 17.29], [-9.21, 1.33, 19.78], [-6.86, -1.8, 19.94], [-9.27, -0.91, 22.43], [-9.39, -4.34, 22.49], [-5.92, 1.4, 36.42], [-5.92, 3.81, 35.09], [-3.63, 4.62, 33.61], [-5.93, 3.81, 32.23], [-5.93, 1.41, 30.79], [-5.92, 3.83, 29.36], [-5.92, 1.41, 28.02], [-5.96, 3.79, 26.51], [-5.92, 1.4, 25.17], [-10.51, -0.2, 36.42], [-8.22, -4.22, 35.09], [-8.22, 3.01, 33.61], [-8.22, -4.22, 32.23], [-10.52, -0.2, 30.79], [-8.22, -4.22, 29.36], [-10.53, -0.23, 27.98], [-8.25, -4.24, 26.56], [-10.49, -0.24, 25.25], [-8.22, 3.01, 36.42], [-5.92, -1.01, 35.09], [-3.63, -0.2, 33.61], [-5.93, -1.01, 32.23], [-8.23, 3.01, 30.79], [-5.93, -1.01, 29.37], [-8.22, 3.01, 28.0], [-5.91, -0.97, 26.55], [-8.28, 3.03, 25.27], [-3.62, 4.61, 36.42], [-1.33, 0.6, 35.09], [-10.52, -5.02, 33.61], [-1.33, 0.6, 32.23], [-3.63, 4.62, 30.79], [-1.34, 0.6, 29.36], [-3.62, 4.62, 27.96], [-1.27, 0.62, 26.5], [-3.69, 4.61, 25.22], [-10.51, -5.02, 36.42], [-10.52, -2.62, 35.09], [-8.22, -1.81, 33.61], [-10.52, -2.61, 32.23], [-10.52, -5.02, 30.79], [-10.52, -2.62, 29.36], [-10.53, -5.05, 27.98], [-10.56, -2.67, 26.47], [-10.44, -5.01, 25.09], [-8.22, -1.81, 36.42], [-8.22, 0.6, 35.09], [-5.92, 1.4, 33.61], [-8.22, 0.6, 32.23], [-8.23, -1.81, 30.79], [-8.23, 0.59, 29.36], [-8.23, -1.81, 27.97], [-8.21, 0.62, 26.52], [-8.2, -1.82, 25.22], [-3.62, -0.2, 36.42], [-3.63, 2.2, 35.09], [-1.33, 3.01, 33.61], [-3.63, 2.21, 32.23], [-3.63, -0.2, 30.79], [-3.63, 2.21, 29.37], [-3.62, -0.2, 27.98], [-3.64, 2.22, 26.53], [-3.59, -0.17, 25.23], [-1.33, 3.01, 36.42], [-12.81, -1.01, 35.09], [-10.52, -0.2, 33.61], [-12.82, -1.01, 32.23], [-1.34, 3.01, 30.79], [-12.82, -1.01, 29.36], [-1.33, 3.02, 27.97], [-12.82, -1.03, 26.42], [-1.39, 2.94, 25.09]], "relaxed_positions_A": [[-4.6, -1.48, 6.85], [-6.89, 1.53, 6.78], [-4.59, 1.31, 9.37], [-4.6, 4.62, 9.4], [-4.59, -1.35, 12.07], [-6.89, 1.75, 12.07], [-4.59, 1.35, 14.68], [-4.59, 4.67, 14.68], [-4.59, -1.35, 17.29], [-6.89, 1.75, 17.29], [-4.45, 1.33, 19.82], [-4.65, 4.71, 20.06], [-4.79, -1.66, 22.74], [-6.61, 1.37, 22.43], [-2.3, 4.95, 6.85], [-2.3, 1.53, 6.78], [-11.48, -5.12, 9.37], [-11.48, -1.81, 9.4], [-2.3, 5.07, 12.07], [-2.3, 1.75, 12.07], [-11.48, -5.07, 14.68], [-11.48, -1.75, 14.68], [-2.3, 5.07, 17.29], [-2.3, 1.75, 17.29], [-11.49, -5.04, 19.84], [-11.54, -1.7, 19.81], [-2.31, 5.46, 22.55], [-2.21, 1.94, 22.45], [-9.19, -1.48, 6.85], [-9.19, -4.9, 6.78], [-9.19, 1.31, 9.37], [-6.89, -1.81, 9.4], [-9.19, -1.35, 12.07], [-9.19, -4.67, 12.07], [-9.19, 1.35, 14.68], [-6.89, -1.75, 14.68], [-9.19, -1.35, 17.29], [-9.19, -4.67, 17.29], [-9.24, 1.38, 19.79], [-6.87, -1.77, 19.85], [-9.31, -0.98, 22.36], [-9.31, -4.35, 22.38], [-5.93, 1.39, 36.53], [-5.93, 3.8, 35.19], [-3.64, 4.61, 33.72], [-5.94, 3.8, 32.34], [-5.94, 1.4, 30.89], [-5.94, 3.82, 29.43], [-5.93, 1.41, 28.04], [-5.97, 3.79, 26.54], [-5.94, 1.39, 25.18], [-10.52, -0.21, 36.53], [-8.23, -4.23, 35.19], [-8.23, 3.0, 33.72], [-8.23, -4.23, 32.34], [-10.53, -0.21, 30.89], [-8.24, -4.23, 29.43], [-10.54, -0.23, 28.02], [-8.25, -4.24, 26.58], [-10.53, -0.23, 25.23], [-8.23, 3.0, 36.53], [-5.93, -1.02, 35.19], [-3.64, -0.21, 33.72], [-5.94, -1.02, 32.34], [-8.24, 3.0, 30.89], [-5.94, -1.01, 29.44], [-8.24, 3.01, 28.04], [-5.93, -0.99, 26.58], [-8.28, 3.01, 25.27], [-3.64, 4.61, 36.53], [-1.34, 0.59, 35.19], [-10.53, -5.03, 33.72], [-1.35, 0.59, 32.34], [-3.64, 4.61, 30.89], [-1.35, 0.6, 29.43], [-3.64, 4.62, 28.01], [-1.31, 0.61, 26.54], [-3.68, 4.6, 25.21], [-10.52, -5.03, 36.53], [-10.53, -2.62, 35.19], [-8.23, -1.82, 33.72], [-10.53, -2.62, 32.34], [-10.53, -5.03, 30.89], [-10.53, -2.63, 29.43], [-10.54, -5.05, 28.01], [-10.56, -2.65, 26.53], [-10.47, -5.0, 25.13], [-8.23, -1.82, 36.53], [-8.23, 0.59, 35.19], [-5.94, 1.39, 33.72], [-8.23, 0.59, 32.34], [-8.24, -1.82, 30.89], [-8.24, 0.59, 29.43], [-8.24, -1.82, 28.02], [-8.22, 0.6, 26.56], [-8.22, -1.83, 25.23], [-3.64, -0.21, 36.53], [-3.64, 2.2, 35.19], [-1.34, 3.0, 33.72], [-3.64, 2.2, 32.34], [-3.64, -0.21, 30.89], [-3.64, 2.2, 29.43], [-3.64, -0.21, 28.02], [-3.65, 2.21, 26.55], [-3.63, -0.18, 25.24], [-1.34, 3.0, 36.53], [-12.82, -1.02, 35.19], [-10.53, -0.21, 33.72], [-12.83, -1.02, 32.34], [-1.35, 3.0, 30.89], [-12.83, -1.02, 29.43], [-1.35, 3.01, 28.0], [-12.84, -1.03, 26.48], [-1.37, 2.94, 25.09]], "largest_force_eV_per_A": 0.022}, "notes_on_the_results": {"warnings": ["The comparison with measurements had no search of the whole zone, and took every spin–orbit shift from r²SCAN, so it doesn't test how the edges of TlI are found here."]}, "run_times": ["structure search with the learned potential PET-MAD and D3 (114 atoms): 153 s on 16 vCPUs (AMD EPYC).", "r²SCAN+rVV10 potentials and edges of a bulk crystal in our DFT code (4 atoms): 6 s on 16 vCPUs (AMD EPYC).", "HSE06 band edges of a bulk crystal in our DFT code (4 atoms): 13 s on 16 vCPUs (AMD EPYC).", "r²SCAN+rVV10 relaxation of a slab in our DFT code, 3 runs (42 to 114 atoms): 46 to 334 s each on 16 vCPUs (AMD EPYC).", "r²SCAN+rVV10 single point of a slab in our DFT code, 3 runs (42 to 114 atoms): 27 to 396 s each on 16 vCPUs (AMD EPYC, Intel Xeon).", "HSE06 band edges of TlI, at listed points and over the zone, in our DFT code (4 atoms): 14 s on 16 vCPUs (Intel Xeon).", "HSE06 band edges of TlI over the zone, without and with spin–orbit coupling, each started from r²SCAN, in our DFT code (4 atoms): 87 s on 16 vCPUs (Intel Xeon)."]}